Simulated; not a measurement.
{"formula": "La2SiO4(CO3)", "space_group": "P-1", "property": "elastic stiffness", "method": {"name": "r²SCAN, from the stresses under strains of about 1% with the atoms relaxed, at 0 K", "program": "dft", "known_error": "In our tests of r²SCAN on semiconductors and insulators without moments, the bulk modulus was typically 6% from the measured one (167 crystals), and the shear modulus 4%, mostly too high (57)."}, "notes": ["The constants are the independent ones, in Voigt's notation, with x along a and y in the plane of a and b.", "The first three moduli are a polycrystal's, as Hill's means of Reuss's and Voigt's bounds, and they give the sound speeds and the Debye temperature. The hydrostatic bulk modulus is a single crystal's, in the limit of zero pressure. The minimum conductivity is Cahill's estimate of what vibrations alone would carry in the same solid fully disordered, at high temperature, and isn't the crystal's.", "An elastically stable crystal can still have unstable vibrations.", "The remaining notes are on the crystal's structure and ground state.", "The gap in r²SCAN is typically 20 to 30% too narrow, by our tests."], "structure": {"cell": {"a": 6.751, "b": 6.759, "c": 7.028, "alpha": 94.42, "beta": 117.38, "gamma": 90.76}, "sites": [["La", "2i", 0.2177, 0.361, 0.2888], ["La", "2i", 0.2496, 0.0956, 0.7886], ["Si", "2i", 0.2471, 0.8502, 0.2711], ["C", "2i", 0.3155, 0.5969, 0.7666], ["O", "2i", 0.0141, 0.723, 0.1013], ["O", "2i", 0.1628, 0.0181, 0.3987], ["O", "2i", 0.1735, 0.7255, 0.7531], ["O", "2i", 0.2407, 0.4244, 0.6617], ["O", "2i", 0.3647, 0.9706, 0.1539], ["O", "2i", 0.4036, 0.6916, 0.4278], ["O", "2i", 0.475, 0.3613, 0.1201]], "relaxed_in": "r²SCAN", "starting_structure": "a guess, made by putting other elements into another crystal's structure, and relaxing or resizing it with learned potentials"}, "values": {"bulk_modulus_GPa": 112, "shear_modulus_GPa": 46.1, "young_modulus_GPa": 122, "poisson_ratio": 0.32, "elastically_stable": true, "elastic_constants_GPa": {"C11": 182, "C12": 79.3, "C13": 64.0, "C22": 196, "C23": 82.3, "C33": 192, "C44": 40.9, "C55": 46.2, "C66": 39.2, "C14": 3.8, "C15": -3.5, "C16": -9.8, "C24": 1.7, "C25": -4.1, "C26": 9.9, "C34": 18.7, "C35": -1.6, "C36": 1.4, "C45": 5.9, "C46": 6.4, "C56": -1.3}, "density_g_per_cm3": 5.04, "hydrostatic_bulk_modulus_GPa": 111, "bulk_modulus_bounds_GPa": [111, 113], "shear_modulus_bounds_GPa": [43.9, 48.2], "universal_anisotropy_index": 0.51, "bulk_over_shear_modulus": 2.43, "young_moduli_along_x_y_z_GPa": [139, 138, 143], "linear_compressibilities_along_x_y_z_per_TPa": [3.39, 2.37, 3.28], "longitudinal_sound_speed_km_per_s": 5.87, "transverse_sound_speed_km_per_s": 3.02, "mean_sound_speed_km_per_s": 3.39, "debye_temperature_K": 430, "minimum_lattice_thermal_conductivity_W_per_m_K": 1.2}, "ground_state": {"method": "r²SCAN", "program": "dft", "energy_above_hull_meV_per_atom": 0, "magnetic_order": "none"}, "run_times": {"this_property": ["r²SCAN relaxation in a fixed cell for the elastic constants, 13 runs (22 atoms, 72 k-points): from 21 s (3 steps) to 48 s (6 steps) on 16 vCPUs (Intel Xeon), summing to 7.3 min."]}}